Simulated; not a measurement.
{"material": "Fm-3m TbAs(100) on I4₁/amd ThCl₄(001)", "family": "metals on semiconductors and insulators", "design": {"substrate": "ThCl4", "film": "TbAs", "fit": 1}, "method": "One abrupt interface between two stoichiometric slabs in vacuum, at 0 K, with the film strained to the substrate. Indices are on the axes of each space group's standard setting. Each crystal was relaxed beforehand in r²SCAN+rVV10 in VASP. The learned potential PET-MAD ranked its faces and endings, and with D3 chose the arrangement, and but for magnetic metals and some other magnets set the film's thinning and inner displacements and each slab's far face, which DFT holds as they are. r²SCAN+rVV10 in our DFT code (PAW, 480 eV, dipole correction) relaxed up to 6 Å on each side of the interface, and the same atoms of each slab alone, for up to three pairs of endings. The values are those of the pair with the highest work of separation less the cost of its two cuts, which is the potential's less what the bare slabs gain in DFT. Band edges are those of the unstrained bulk crystals in HSE06, plus any spin–orbit shift from r²SCAN in VASP, lined up by the atoms' potentials in each slab's middle, and followed to the interface along any field there.", "check_against_measurements": {"summary": "The barriers were compared with published measurements on 249 pairs, whatever face was measured and with a pair's two barriers related by its measured gap, and were 0.45 eV off for electrons and 0.53 for holes (root mean square), with the largest misses on wide gaps. Their differences between two substrates under one metal beat predicting none, though for electrons only narrowly without the gaps of over 5 eV, but those between two metals on one substrate didn't: they were 0.44 eV off against 0.38, though 70% of those measured at 0.2 eV or more had the right sign. The works were compared with those of 62 pairs, mostly from liquid drops on ceramics or glass and then raised by 28% (the median by which the solid metals' calculated surface energies exceed their liquids' measured surface tensions), and were 0.76 J/m² too high on average, most of all on nitrides, SiC and diamond, and their differences were worse than predicting none (1.04 against 0.54 J/m²). The dipole is unchecked. Where two metals' barriers were calculated to differ by 0.65 eV or more, the measured difference was typically a third of that, so a ranking of metals is the calculation's, and may not hold in real contacts. The 25 electron barriers that were calculated at 0.6 eV or less, with 1.5 eV or more for holes, were 0.5 eV too low on average. About a fifth of the library was added after this comparison: most of its magnets, ordered alloys and semimetals, every crystal of over 24 atoms, and those with Pr, Nd or a noble gas. Eleven electron barriers with those metals, seven of them Cr's, were then 0.77 eV off, or 0.43 without Cr on BN, which was 2.2 eV too low. Three more were stopped unfinished.", "properties": {"electron barrier": {"bar": "missed, with an error in a change of substrate of 0.63 eV, against a bar of 0.40 and 1.31 for predicting no change", "least_change_taken_as_resolved": "0.65 eV"}, "hole barrier": {"bar": "missed, with an error in a change of substrate of 0.80 eV, against a bar of 0.40 and 1.71 for predicting no change", "least_change_taken_as_resolved": "0.8 eV"}}, "failed": {"a barrier's change between two metals on one substrate": "an error of 0.44 eV, against a bar of 0.40 and 0.38 for predicting no change", "work of separation": "an error in a change of 1.04 J/m², against a bar of 0.45 and 0.54 for predicting no change"}}, "known_limit": "Against measurements of liquid metals on crystals with a gap, this method's works of separation did worse than predicting no change. They are those of ideal, clean faces, and can be many times the measured ones, above all on diamond, SiC and nitrides. Where our DFT code holds a lanthanide's 4f shell in the core, it uses pslibrary's PAW files with an added f projector. That projector was set by agreement with VASP, so a repeat in VASP isn't wholly independent.", "warnings": ["The 4f electrons of Tb are held in the core, as for a trivalent atom, by pslibrary's PAW files with an added f projector that was set by agreement with VASP.", "Nothing tests how far the two crystals would react in time, or whether this interface could be grown. Other faces, endings or oxygen contents can give very different values."], "caution": "Some of these results are doubtful; see the notes after them.", "substrate": {"formula": "ThCl4", "space_group": "I4_1/amd", "lattice_lengths_A": [8.504, 8.504, 7.486], "face": "(001)", "cells_in_the_ending": 1, "outer_planes_before_relaxing": "Cl₂, Th at 0.6 Å, Cl₂ at 1.1 Å, Cl₂ at 1.9 Å", "on_the_relaxed_bare_face": "each element's outermost atom lies at a depth of 0.0 Å for Cl and 0.9 Å for Th", "hse06_gap_eV": 5.08, "r2scan_rvv10_gap_without_spin_orbit_coupling_eV": 4.2, "spin_orbit_coupling_included": true, "bare_ionisation_energy_eV": 8.44, "bare_electron_affinity_eV": 3.36}, "film": {"formula": "TbAs", "space_group": "Fm-3m", "lattice_lengths_A": [5.824, 5.824, 5.824], "face": "(100)", "cells_in_the_ending": 1, "outer_planes_before_relaxing": "TbAs, TbAs at 2.9 Å", "on_the_relaxed_bare_face": "each element's outermost atom lies at a depth of 0.0 Å for As and 0.1 Å for Tb", "note": "The lattice lengths are the unstrained crystal's, and the bare levels the strained film's.", "bare_work_function_eV": 4.07}, "fit": "4 cells of TbAs(100) on 1 of ThCl₄(001), with [01-1] along [010], in 72.3 Å² and 82 atoms; the film is strained by +3.2% and +3.2% in the plane and −0.8% along its normal", "values": {"electron_barrier_eV": 1.14, "hole_barrier_eV": 3.94, "work_of_separation_J_per_m2": 0.49, "shortest_distance_across_A": 2.84, "interface_dipole_eV": -0.43}, "standard_errors": {}, "definitions": {"electron_barrier_eV": "The substrate's conduction edge less the Fermi level.", "hole_barrier_eV": "The Fermi level less the substrate's valence edge.", "work_of_separation_J_per_m2": "The energy to part the interface into two relaxed slabs, with the film still strained.", "shortest_distance_across_A": "The shortest distance between an atom of the substrate and one of the film.", "interface_dipole_eV": "How far joining raises the film's levels against the substrate's, from where a common vacuum level puts them."}, "search": ["the learned potential PET-MAD, with D3's dispersion, relaxed 32 placings, and has a work of separation of 0.57 J/m² for this one", "ThCl₄ ends, before relaxing and in one cell of its face, in Cl₂, Th at 0.6 Å, Cl₂ at 1.1 Å, Cl₂ at 1.9 Å", "TbAs ends, before relaxing and in one cell of its face, in TbAs, TbAs at 2.9 Å", "the potential has no spin, and was given Y in place of Tb"], "other_endings": [], "bonding": "shortest distance across 2.84 Å (Tb–Cl, the film's atom first); contacts within 1.17 times their covalent radii and 0.7 Å of both atoms' shortest: Tb–Cl 4.1 per nm² at 2.84–2.97 Å, As–Th 1.4 per nm² at 3.02 Å", "structure": {"cell_A": [[8.504, 0.0, 0.0], [0.0, 8.504, 0.0], [0.0, 0.0, 43.2]], "symbols": "Cl Cl Th Cl Cl Cl Cl Th Cl Cl Cl Cl Th Cl Cl Cl Cl Th Cl Cl Cl Cl Th Cl Cl Cl Cl Th Cl Cl Cl Cl Th Cl Cl Cl Cl Th Cl Cl Cl Cl Th Cl Cl Cl Cl Th Cl Cl Tb As Tb As Tb As Tb As Tb As Tb As Tb As Tb As Tb As Tb As Tb As Tb As Tb As Tb As Tb As Tb As", "substrate_atoms": 50, "positions_from_the_learned_potential_A": [[0.0, 6.86, 7.13], [8.5, 1.63, 7.13], [8.5, 4.25, 8.09], [6.02, 4.25, 7.47], [2.48, 4.26, 7.48], [2.67, 0.0, 8.86], [5.84, 8.49, 8.86], [0.0, 8.5, 9.47], [8.5, 5.9, 10.3], [0.0, 2.59, 10.3], [4.26, 2.68, 10.71], [4.24, 5.82, 10.72], [4.25, 8.5, 11.3], [1.61, 8.5, 11.91], [6.9, 0.0, 11.91], [6.92, 4.25, 12.62], [1.59, 4.25, 12.62], [4.25, 4.25, 13.19], [4.25, 1.59, 13.76], [4.25, 6.92, 13.76], [0.0, 6.92, 14.49], [0.0, 1.59, 14.49], [0.0, 4.25, 15.06], [5.84, 4.25, 15.64], [2.66, 4.25, 15.64], [2.66, 0.0, 16.36], [5.84, 0.0, 16.36], [0.0, 0.0, 16.94], [0.0, 5.84, 17.51], [0.0, 2.66, 17.51], [4.25, 2.66, 18.24], [4.25, 5.84, 18.24], [4.25, 0.0, 18.81], [1.59, 0.0, 19.38], [6.92, 0.0, 19.38], [6.89, 4.32, 20.03], [1.56, 4.31, 20.02], [4.21, 4.24, 20.65], [4.12, 1.57, 21.28], [4.25, 6.9, 21.31], [0.23, 6.97, 21.88], [0.27, 1.67, 21.84], [8.43, 4.32, 22.34], [5.78, 4.07, 23.06], [2.56, 4.27, 23.14], [2.65, 7.49, 24.66], [6.13, 0.48, 24.12], [0.17, 0.12, 24.19], [7.73, 6.1, 24.81], [8.48, 2.85, 24.85], [4.83, 4.66, 35.93], [2.71, 6.78, 36.07], [2.71, 6.78, 33.17], [4.83, 4.66, 33.14], [4.84, 4.67, 30.26], [6.96, 6.79, 30.29], [2.73, 6.79, 27.33], [4.83, 4.65, 27.36], [0.58, 4.66, 35.93], [6.96, 6.78, 36.07], [6.96, 6.78, 33.17], [0.58, 4.66, 33.14], [0.59, 4.67, 30.3], [2.7, 6.81, 30.28], [6.91, 6.72, 27.43], [0.67, 4.68, 27.56], [4.83, 0.41, 35.93], [2.71, 2.53, 36.07], [2.71, 2.53, 33.17], [4.83, 0.41, 33.14], [4.82, 0.4, 30.27], [6.97, 2.53, 30.27], [2.74, 2.6, 27.5], [4.81, 0.45, 27.46], [0.58, 0.41, 35.93], [6.96, 2.53, 36.07], [6.96, 2.53, 33.17], [0.58, 0.41, 33.14], [0.57, 0.39, 30.22], [2.7, 2.52, 30.3], [6.93, 2.57, 27.4], [0.5, 0.38, 27.27]], "relaxed_positions_A": [[0.0, 6.86, 7.13], [8.5, 1.63, 7.13], [8.5, 4.25, 8.09], [6.02, 4.25, 7.47], [2.48, 4.26, 7.48], [2.67, 0.0, 8.86], [5.84, 8.49, 8.86], [0.0, 8.5, 9.47], [8.5, 5.9, 10.3], [0.0, 2.59, 10.3], [4.26, 2.68, 10.71], [4.24, 5.82, 10.72], [4.25, 8.5, 11.3], [1.61, 8.5, 11.91], [6.9, 0.0, 11.91], [6.92, 4.25, 12.62], [1.59, 4.25, 12.62], [4.25, 4.25, 13.19], [4.25, 1.59, 13.76], [4.25, 6.92, 13.76], [0.0, 6.92, 14.49], [0.0, 1.59, 14.49], [0.0, 4.25, 15.06], [5.84, 4.25, 15.64], [2.66, 4.25, 15.64], [2.66, 0.0, 16.36], [5.84, 0.0, 16.36], [0.0, 0.0, 16.94], [0.0, 5.84, 17.51], [0.0, 2.66, 17.51], [4.25, 2.66, 18.24], [4.25, 5.84, 18.24], [4.25, 0.0, 18.81], [1.59, 0.0, 19.38], [6.92, 0.0, 19.38], [6.85, 4.3, 20.06], [1.55, 4.34, 20.04], [4.16, 4.24, 20.69], [4.09, 1.56, 21.26], [4.26, 6.9, 21.29], [0.27, 6.95, 21.89], [0.37, 1.71, 21.88], [8.38, 4.34, 22.43], [5.7, 4.06, 23.06], [2.52, 4.27, 23.16], [2.62, 7.46, 24.61], [6.15, 0.38, 23.85], [0.17, 0.12, 24.26], [7.7, 6.07, 24.79], [8.29, 2.86, 24.84], [4.87, 4.67, 35.96], [2.75, 6.79, 36.1], [2.75, 6.79, 33.2], [4.87, 4.66, 33.17], [4.87, 4.68, 30.3], [7.0, 6.79, 30.31], [2.78, 6.78, 27.37], [4.88, 4.65, 27.36], [0.62, 4.67, 35.96], [7.0, 6.79, 36.1], [7.0, 6.79, 33.2], [0.62, 4.66, 33.17], [0.63, 4.67, 30.3], [2.75, 6.81, 30.29], [6.95, 6.71, 27.49], [0.72, 4.66, 27.52], [4.87, 0.42, 35.96], [2.75, 2.54, 36.1], [2.75, 2.54, 33.2], [4.87, 0.41, 33.17], [4.86, 0.4, 30.28], [7.01, 2.54, 30.31], [2.8, 2.6, 27.54], [4.88, 0.44, 27.41], [0.62, 0.42, 35.96], [7.0, 2.54, 36.1], [7.0, 2.54, 33.2], [0.62, 0.41, 33.17], [0.62, 0.4, 30.28], [2.74, 2.52, 30.32], [6.96, 2.57, 27.48], [0.55, 0.39, 27.25]], "largest_force_eV_per_A": 0.063}, "notes_on_the_results": {"warnings": ["TbAs has few states at its Fermi level, which its faces, strain or doping can therefore move, and it's calculated without spin–orbit coupling.", "The joined cell has rearranged, moving an atom of Cl in ThCl₄ by 1.3 Å, and another search could end elsewhere."]}, "run_times": ["structure search with the learned potential PET-MAD and D3 (82 atoms): 170 s on 16 vCPUs (AMD EPYC).", "r²SCAN+rVV10 potentials and edges of a bulk crystal in our DFT code (10 atoms): 5 s on 16 vCPUs (AMD EPYC).", "HSE06 band edges of a bulk crystal in our DFT code (10 atoms): 11 s on 16 vCPUs (AMD EPYC).", "r²SCAN+rVV10 relaxation of a slab in our DFT code, 3 runs (32 to 82 atoms): 18 to 343 s each on 16 vCPUs (AMD EPYC).", "r²SCAN+rVV10 single point of a slab in our DFT code (82 atoms): 383 s on 60 vCPUs (Intel Xeon).", "r²SCAN+rVV10 single point of a slab in our DFT code, 2 runs (32 to 50 atoms): 204 to 335 s each on 16 vCPUs (Intel Xeon)."]}